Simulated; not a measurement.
{"series": "Tensile strength of grain boundaries in Ru (hcp): symmetric tilt about [1-210]", "what_changes": "the tilt angle, which is 0° on (0001)", "about": "These values are gathered from the members' own records, and the series may have further members that aren't given here. A pair of members is compared in the methods that have both. The methods disagree on it if two put it in opposite orders, each by more than any stated margin, and it's otherwise too close to tell if one is within that margin. Signs are counted likewise. A percentage is null where the mean size is within the margin. Agreement between methods doesn't show that they're right.", "quantities": [{"quantity": "the ideal tensile strength, in GPa", "methods_and_checks": ["Plane-wave PAW DFT in VASP 6.6.1 (our patched build, which its runs name), at 0 K, without vibrations or spin–orbit coupling. A periodic bicrystal is stretched along its boundaries' normal, with its width held at the bulk's and no shear strain, and its atoms are relaxed at each step. The strength is the highest normal stress on that path. r²SCAN, PBEsol and RPBE each have a path of their own, on their own lattice and with their own random shaking. The cell is too small for a crack or a dislocation to start locally, so this is an ideal strength, far above a real one. In our tests, other shaking and a finer k-mesh changed 15 strengths of six boundaries by a median 2%, but one by over 10% (Cu with Bi), and moved Cu's stresses before the peak by up to 9% of its strength, and Al's by about 5%. Merely rerunning an Ir boundary that rearranges changed its strength by up to 12%. Doubling the cell's narrow side lowered the strength of Mo's Σ5 (310) by 11%, and made the Σ3 (111) of Mo and W give way sooner too, but didn't change that of NiAl's Σ5 (310). A second code, our DFT code, with the unstretched cell's height and shear relaxed, gave seven r²SCAN strengths from 5% lower to 0.5% higher. Ideal strengths of grain boundaries have no lab check, as real ones fail from flaws at far lower stresses."], "members": [{"member": "40°, (10-15)[1-210] symmetric tilt boundary", "r²SCAN": 29.3, "PBEsol": 31.3, "RPBE": 24.9}, {"member": "62°, (10-13)[1-210] symmetric tilt boundary", "r²SCAN": 37.4, "PBEsol": 40.2, "RPBE": 33.6}, {"member": "85°, (10-12)[1-210] symmetric tilt boundary", "r²SCAN": 37.2, "PBEsol": 40.6, "RPBE": 33.4}, {"member": "122°, (10-11)[1-210] symmetric tilt boundary", "r²SCAN": 40.4, "PBEsol": 42.2, "RPBE": 35.6}, {"member": "149°, (20-21)[1-210] symmetric tilt boundary", "r²SCAN": 36.2, "PBEsol": 39.3, "RPBE": 33.4}, {"member": "159°, (30-31)[1-210] symmetric tilt boundary", "note": "Of its clean, unstrained form in our DFT code: few or none of the search's random starts led straight to this form, so a lower one may well exist. Of its clean, unstrained form in our DFT code: the grains are distorted even in their middles (an atom's neighbours lie up to 0.13 Å from their places), so the two boundaries interact.", "r²SCAN": 30.6, "PBEsol": 32.9, "RPBE": 26.6}], "agreement": {"margin": 2.1, "all methods": {"on_each_member's_sign": {"agree": 6, "disagree": 0}, "on_each_pair's_order": {"agree": 9, "disagree": 0, "too_close_to_tell": 6}}, "PBEsol against r²SCAN": {"on_each_member's_sign": {"agree": 6, "disagree": 0}, "on_each_pair's_order": {"agree": 9, "disagree": 0, "too_close_to_tell": 6}, "mean_difference": 2.57, "mean_absolute_difference_as_percent_of_the_mean_size": 7.3, "mean_absolute_difference_in_changes_between_members_as_percent_of_their_mean_size": 15.3}, "RPBE against r²SCAN": {"on_each_member's_sign": {"agree": 6, "disagree": 0}, "on_each_pair's_order": {"agree": 10, "disagree": 0, "too_close_to_tell": 5}, "mean_difference": -3.93, "mean_absolute_difference_as_percent_of_the_mean_size": 11.2, "mean_absolute_difference_in_changes_between_members_as_percent_of_their_mean_size": 15.6}}}, {"quantity": "its change from that of the perfect crystal, or of the weaker grain where they differ, in per cent", "methods_and_checks": ["Plane-wave PAW DFT in VASP 6.6.1 (our patched build, which its runs name), at 0 K, without vibrations or spin–orbit coupling. A periodic bicrystal is stretched along its boundaries' normal, with its width held at the bulk's and no shear strain, and its atoms are relaxed at each step. The strength is the highest normal stress on that path. r²SCAN, PBEsol and RPBE each have a path of their own, on their own lattice and with their own random shaking. The cell is too small for a crack or a dislocation to start locally, so this is an ideal strength, far above a real one. In our tests, other shaking and a finer k-mesh changed 15 strengths of six boundaries by a median 2%, but one by over 10% (Cu with Bi), and moved Cu's stresses before the peak by up to 9% of its strength, and Al's by about 5%. Merely rerunning an Ir boundary that rearranges changed its strength by up to 12%. Doubling the cell's narrow side lowered the strength of Mo's Σ5 (310) by 11%, and made the Σ3 (111) of Mo and W give way sooner too, but didn't change that of NiAl's Σ5 (310). A second code, our DFT code, with the unstretched cell's height and shear relaxed, gave seven r²SCAN strengths from 5% lower to 0.5% higher. Ideal strengths of grain boundaries have no lab check, as real ones fail from flaws at far lower stresses."], "members": [{"member": "40°, (10-15)[1-210] symmetric tilt boundary", "r²SCAN": -32.9, "PBEsol": -32.7, "RPBE": -34.0}, {"member": "62°, (10-13)[1-210] symmetric tilt boundary", "r²SCAN": -8.2, "PBEsol": -6.1, "RPBE": -5.2}, {"member": "85°, (10-12)[1-210] symmetric tilt boundary", "r²SCAN": -9.0, "PBEsol": -5.1, "RPBE": -6.0}, {"member": "122°, (10-11)[1-210] symmetric tilt boundary", "r²SCAN": -14.9, "PBEsol": -15.5, "RPBE": -14.4}, {"member": "149°, (20-21)[1-210] symmetric tilt boundary", "r²SCAN": -26.5, "PBEsol": -24.2, "RPBE": -22.8}, {"member": "159°, (30-31)[1-210] symmetric tilt boundary", "note": "Of its clean, unstrained form in our DFT code: few or none of the search's random starts led straight to this form, so a lower one may well exist. Of its clean, unstrained form in our DFT code: the grains are distorted even in their middles (an atom's neighbours lie up to 0.13 Å from their places), so the two boundaries interact.", "r²SCAN": -38.0, "PBEsol": -36.4, "RPBE": -38.5}], "agreement": {"margin": 10.0, "all methods": {"on_each_member's_sign": {"agree": 4, "disagree": 0, "too_close_to_tell": 2}, "on_each_pair's_order": {"agree": 9, "disagree": 0, "too_close_to_tell": 6}}, "PBEsol against r²SCAN": {"on_each_member's_sign": {"agree": 4, "disagree": 0, "too_close_to_tell": 2}, "on_each_pair's_order": {"agree": 9, "disagree": 0, "too_close_to_tell": 6}, "mean_difference": 1.58, "mean_absolute_difference_as_percent_of_the_mean_size": 8.3, "mean_absolute_difference_in_changes_between_members_as_percent_of_their_mean_size": 12.6}, "RPBE against r²SCAN": {"on_each_member's_sign": {"agree": 4, "disagree": 0, "too_close_to_tell": 2}, "on_each_pair's_order": {"agree": 9, "disagree": 0, "too_close_to_tell": 6}, "mean_difference": 1.43, "mean_absolute_difference_as_percent_of_the_mean_size": 9.1, "mean_absolute_difference_in_changes_between_members_as_percent_of_their_mean_size": 15.9}}}]}